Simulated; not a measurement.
{"step": "SiHI3* → SiI3* + H*", "face": "δ-Ni₂Si(100)", "method": "r²SCAN+rVV10 single points in two plane-wave PAW programs, our DFT code and VASP 6.6.1 (at 600 eV, mostly on its GW or hard potentials, with real-space projectors and from a rough start in RPBE), on a saddle and the minima on its two sides, as rev-vdW-DF2 made them from a learned potential's path. They share the slab of 72 atoms, the k-mesh and the smearing. Both values are without spin, so that they can be compared. rev-vdW-DF2 found no moment at the saddle, though r²SCAN may have a lower, magnetic state. The minima needn't be the lowest states of the reactants and products, and a star marks what is adsorbed. This tests the programs, and says nothing of the functional's own error.", "bonded": {"before": "Si to 1 Ni; H to 1 Ni; I to 2 Ni; I to 1 Ni", "top": "Si to 1 Ni; H to 1 Ni; I to 2 Ni; I to 1 Ni", "after": "Si to 2 Ni; H to 1 Ni and 1 Si; I to 2 Ni; I to 1 Ni and 1 Si"}, "top_above_the_minimum_before_it_eV": {"our DFT code": 0.025, "VASP": 0.023, "difference": "0.002 eV, of values near zero"}, "top_above_the_minimum_after_it_eV": {"our DFT code": 0.196, "VASP": 0.194, "difference": "0.002 eV, 1.0% of their mean size"}, "run_times": ["r²SCAN+rVV10 single point on a slab in our DFT code, with a search for lower electronic states, 3 runs (77 atoms): 122 to 209 s each on 16 vCPUs (AMD EPYC, Intel Xeon)."]}